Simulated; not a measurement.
{"formula": "Zr3Mn2Ga", "space_group": "P4/mmm", "property": "magnetic ground state among collinear orders", "method": {"name": "r²SCAN", "program": "dft", "known_error": "On metals of V to Ni other than oxides and halides in our tests, it told rightly whether a magnet has a net moment or is an antiferromagnet in 82 of 96, made strong magnets' net moments 14% too large on average, and gave moments to 13 of 22 that have no magnetic order. Its competing phases and elements may have used any of our builds. Put on one zero, their energies agreed within 0.13 meV per atom in nine of ten, but about one magnetic run in fifty ended in another state."}, "notes": ["The moments are spins alone, and a site's is that within a sphere whose radius is about 0.4 of its atom's shortest bond.", "A label such as Zr2 counts that element's sites, in the structure's order.", "Plain r²SCAN's moments in the antiferromagnetic metals that we tested were about right where the measured ones are large, but 1 to 2 μB too high where those are about 2 μB or less. Plain r²SCAN also gives moments, small or large, to many metals that have no magnetic order.", "r²SCAN's large moments on Mn made several metals' volumes over 5% too large in our tests."], "caution": "Some of these results are doubtful; see the notes after them.", "structure": {"cell": {"a": 3.081, "c": 11.92}, "sites": [["Zr", "1a", 0, 0, 0], ["Zr", "2g", 0, 0, 0.3355], ["Mn", "2h", 0.5, 0.5, 0.1673], ["Ga", "1d", 0.5, 0.5, 0.5]], "relaxed_in": "r²SCAN", "starting_structure": "a guess, made by putting other elements into a known structure and scaling its cell"}, "values": {"magnetic_order": "antiferromagnetic", "kind_of_order_is_decided_in_this_method": true, "net_moment_μB_per_formula_unit": 0.0, "site_moments_μB": {"Zr2": [0.38, -0.38], "Mn": [3.67, -3.67]}, "list_of_orders": [{"order": "the ground state's order (spins opposed in none of the Mn–Mn pairs at 3.09 Å, all at 4.07 Å and all at 7.93 Å)", "energy_meV_per_magnetic_atom": -36}, {"order": "spins opposed in none of the Mn–Mn pairs at 3.09 Å, none at 4.07 Å and all at 7.93 Å", "energy_meV_per_magnetic_atom": -26}, {"order": "parallel spins on Mn with Zr1 opposed", "energy_meV_per_magnetic_atom": 0}, {"order": "spins opposed in none of the Mn–Mn pairs at 3.09 Å, all at 4.07 Å and none at 7.93 Å", "energy_meV_per_magnetic_atom": 6.3}, {"order": "spins opposed in all of the Mn–Mn pairs at 3.09 Å, all at 4.07 Å and none at 7.93 Å", "energy_meV_per_magnetic_atom": 198}]}, "ground_state": {"method": "r²SCAN", "program": "dft", "energy_above_hull_meV_per_atom": 142}, "notes_on_the_results": {"notes": ["By their coarse meshes of k-points, the list's energies can be several meV off.", "The crystal's relaxation moved far from the starting structure.", "Spins are parallel out to 3.08 Å, and opposed in all of the Mn–Mn pairs at 3.99 Å and in none at 4.36 Å. The spins form alternating (001) layers, 4.0 to 7.9 Å apart.", "This is the lowest state found from 26 collinear starts. The list's distances and energies, per Mn, are from rougher runs with fewer k-points, on one structure close to the final one. With the two compared states relaxed and with the full k-points, this state lies 42 meV per Mn below the state whose large Mn spins are parallel. The list leaves out further states, from +164 up."]}}